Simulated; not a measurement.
{"material": "R-3 CaPdF₆(12-32) on P6₃mc MgTe(10-10)", "family": "junctions of semiconductors and insulators", "design": {"substrate": "MgTe", "film": "CaPdF6", "fit": 1}, "method": "One abrupt interface between two stoichiometric slabs in vacuum, at 0 K, with the film strained to the substrate. Indices are on the axes of each space group's standard setting. Each crystal was relaxed beforehand in r²SCAN+rVV10 in VASP. The learned potential PET-MAD ranked its faces and endings, and with D3 chose the arrangement, and but for magnetic metals and some other magnets set the film's thinning and inner displacements and each slab's far face, which DFT holds as they are. r²SCAN+rVV10 in our DFT code (PAW, 480 eV, dipole correction) relaxed up to 6 Å on each side of the interface, and the same atoms of each slab alone, for up to three pairs of endings. The values are those of the pair with the highest work of separation less the cost of its two cuts, which is the potential's less what the bare slabs gain in DFT. Band edges are those of the unstrained bulk crystals in HSE06, plus any spin–orbit shift from r²SCAN in VASP, lined up by the atoms' potentials in each slab's middle, and followed to the interface along any field there.", "check_against_measurements": {"summary": "The valence offsets were compared with published measurements on 103 pairs, whatever face was measured, and the conduction offsets on 40, many of them derived from measured gaps. They were 0.91 and 0.93 eV off (root mean square). Half of the valence offsets were within 0.38 eV, but 19 missed by over 1 eV, and the worst by 3.9 eV. Sorted afterwards, those with a face that is said to be made neutral by a partly filled plane, or with a warning of a field, did no better than predicting no change, and those with a gap of over 6 eV were about 1.2 eV off. The work and the dipole are unchecked. About a fifth of the library was added after this comparison: most of its magnets, ordered alloys and semimetals, every crystal of over 24 atoms, and those with Pr, Nd or a noble gas.", "properties": {"valence offset": {"bar": "missed, with a mean error in a change of 0.92 eV, against a bar of 0.35 and 1.76 for predicting no change", "least_change_taken_as_resolved": "0.95 eV"}, "conduction offset": {"bar": "missed, with a mean error in a change of 0.70 eV, against a bar of 0.35 and 1.42 for predicting no change", "least_change_taken_as_resolved": "0.95 eV"}}}, "known_limit": "Our DFT code often warns that a k-mesh, which is shifted off Γ, lacks the crystal's symmetry. For 107 bulk crystals with that warning, the HSE06 gaps were within 0.1 eV of VASP's. Its effect on the slabs is untested.", "warnings": ["Nothing tests how far the two crystals would react in time, or whether this interface could be grown. Other faces, endings or oxygen contents can give very different values."], "caution": "Some of these results are doubtful; see the notes after them.", "substrate": {"formula": "MgTe", "space_group": "P6_3mc", "lattice_lengths_A": [4.554, 4.554, 7.436], "face": "(10-10)", "cells_in_the_ending": 1, "outer_planes_before_relaxing": "MgTe, MgTe at 1.3 Å", "on_the_relaxed_bare_face": "each element's outermost atom lies at a depth of 0.0 Å for Te and 0.9 Å for Mg", "hse06_gap_eV": 3.11, "r2scan_rvv10_gap_without_spin_orbit_coupling_eV": 3.15, "spin_orbit_coupling_included": true, "bare_ionisation_energy_eV": 6.28, "bare_electron_affinity_eV": 3.17}, "film": {"formula": "CaPdF6", "space_group": "R-3", "lattice_lengths_A": [5.058, 5.058, 14.7], "face": "(12-32)", "cells_in_the_ending": 1, "outer_planes_before_relaxing": "F₂, F at 0.4 Å, CaPd at 1.2 Å, F₂ at 1.7 Å (the cut goes through a plane of F₂, and leaves it partly filled, with F)", "on_the_relaxed_bare_face": "each element's outermost atom lies at a depth of 0.0 Å for F, 1.6 Å for Pd and 2.1 Å for Ca", "note": "The lattice lengths are the unstrained crystal's, and the bare levels the strained film's.", "hse06_gap_eV": 4.43, "r2scan_rvv10_gap_without_spin_orbit_coupling_eV": 2.65, "spin_orbit_coupling_included": true, "bare_ionisation_energy_eV": 10.41, "bare_electron_affinity_eV": 5.97}, "fit": "2 cells of CaPdF₆(12-32) on 4 of MgTe(10-10), with [3-2-1-1] along [1-210], in 135.5 Å² and 272 atoms; the film is strained by +2.3% and −1.5% in the plane and +0.7% along its normal", "values": {"valence_offset_eV": -2.17, "conduction_offset_eV": -0.85, "work_of_separation_J_per_m2": 2.98, "shortest_distance_across_A": 1.83, "interface_dipole_eV": 1.95, "alignment": "staggered (type II), with the lower conduction edge in CaPdF₆ and the higher valence edge in MgTe"}, "standard_errors": {}, "definitions": {"valence_offset_eV": "The film's valence edge less the substrate's.", "conduction_offset_eV": "The film's conduction edge less the substrate's.", "work_of_separation_J_per_m2": "The energy to part the interface into two relaxed slabs, with the film still strained.", "shortest_distance_across_A": "The shortest distance between an atom of the substrate and one of the film.", "interface_dipole_eV": "How far joining raises the film's levels against the substrate's, from where a common vacuum level puts them."}, "search": ["the learned potential PET-MAD, with D3's dispersion, relaxed 32 placings, and has a work of separation of 1.41 J/m² for this one", "MgTe ends, before relaxing and in one cell of its face, in MgTe, MgTe at 1.3 Å", "CaPdF₆ ends, before relaxing and in one cell of its face, in F₂, F at 0.4 Å, CaPd at 1.2 Å, F₂ at 1.7 Å (the cut goes through a plane of F₂, and leaves it partly filled, with F)"], "other_endings": [], "bonding": "shortest distance across 1.83 Å (F–Mg, the film's atom first); contacts within 1.17 times their covalent radii and 0.7 Å of both atoms' shortest: F–Mg 19.2 per nm² at 1.83–2.28 Å", "structure": {"cell_A": [[-9.109, 0.0, 0.0], [-4.554, -14.872, 0.0], [0.0, 0.0, 51.84]], "symbols": "Mg Te Mg Te Mg Te Mg Te Mg Te Mg Te Mg Te Mg Te Mg Te Mg Te Mg Te Mg Te Mg Te Mg Te Mg Te Mg Te Mg Te Mg Te Mg Te Mg Te Mg Te Mg Te Mg Te Mg Te Mg Te Mg Te Mg Te Mg Te Mg Te Mg Te Mg Te Mg Te Mg Te Mg Te Mg Te Mg Te Mg Te Mg Te Mg Te Mg Te F F F Ca Pd F F F F F F Ca Pd F F F F F F Ca Pd F F F F F F Ca Pd F F F F F F Ca Pd F F F F F F Ca Pd F F F F F F Ca Pd F F F F F F Ca Pd F F F F F F Ca Pd F F F F F F Ca Pd F F F F F F Ca Pd F F F F F F Ca Pd F F F F F F Ca Pd F F F F F F Ca Pd F F F F F F Ca Pd F F F F F F Ca Pd F F F F F F Ca Pd F F F F F F Ca Pd F F F F F F Ca Pd F F F F F F Ca Pd F F F F F F Ca Pd F F F F F F Ca Pd F F F F F F Ca Pd F F F F F F Ca Pd F F F", "substrate_atoms": 80, "positions_from_the_learned_potential_A": [[-4.55, -7.93, 7.48], [-4.56, -3.01, 6.62], [-6.83, -3.69, 8.04], [-6.83, -6.56, 8.18], [-6.83, -7.45, 10.84], [-6.83, -2.8, 10.75], [-9.11, -3.7, 12.09], [-9.11, -6.49, 12.09], [-4.55, -7.42, 14.72], [-4.55, -2.77, 14.72], [-6.83, -3.7, 16.04], [-6.83, -6.49, 16.04], [-6.83, -7.42, 18.67], [-6.83, -2.77, 18.67], [-9.11, -3.85, 19.71], [-9.13, -6.58, 19.96], [-4.55, -7.27, 23.04], [-4.47, -2.48, 22.71], [-6.68, -2.9, 24.61], [-7.27, -5.28, 23.3], [-9.11, -7.93, 7.48], [-9.11, -3.01, 6.62], [-2.28, -3.69, 8.04], [-2.27, -6.56, 8.18], [-11.39, -7.45, 10.84], [-2.28, -2.8, 10.75], [-4.55, -3.7, 12.09], [-4.55, -6.49, 12.09], [-9.11, -7.42, 14.72], [-9.11, -2.77, 14.72], [-2.28, -3.7, 16.04], [-2.28, -6.49, 16.04], [-2.28, -7.42, 18.67], [-2.28, -2.77, 18.67], [-4.57, -3.7, 20.16], [-4.57, -6.49, 20.09], [-9.4, -7.15, 22.84], [-8.89, -2.92, 22.23], [-2.14, -3.12, 24.18], [-2.39, -6.0, 24.12], [-9.11, -0.5, 7.48], [-4.56, -10.45, 6.62], [-6.83, -11.12, 8.04], [-6.83, -13.99, 8.18], [-2.28, -0.02, 10.84], [-6.83, -10.24, 10.75], [-9.11, -11.13, 12.09], [-9.11, -13.93, 12.09], [-4.55, -14.85, 14.72], [-4.55, -10.21, 14.72], [-6.83, -11.13, 16.04], [-6.83, -13.93, 16.04], [-6.83, -14.85, 18.67], [-6.83, -10.21, 18.67], [-9.12, -11.07, 19.96], [-9.1, -13.84, 19.8], [-4.81, -14.65, 23.42], [-4.34, -10.0, 22.43], [-6.82, -10.11, 23.93], [-7.13, -13.03, 23.76], [-4.55, -0.5, 7.48], [-9.11, -10.45, 6.62], [-11.39, -11.12, 8.04], [-11.38, -13.99, 8.18], [-6.83, -0.02, 10.84], [-11.39, -10.24, 10.75], [-4.55, -11.13, 12.09], [-4.55, -13.93, 12.09], [-9.11, -14.85, 14.72], [-9.11, -10.21, 14.72], [-11.39, -11.13, 16.04], [-11.39, -13.93, 16.04], [-11.39, -14.85, 18.67], [-11.39, -10.21, 18.67], [-4.54, -11.3, 20.0], [-4.57, -14.14, 20.24], [-8.96, -14.63, 22.46], [-9.27, -9.88, 22.4], [-11.38, -10.89, 24.2], [-11.34, -13.45, 23.13], [-11.59, -12.87, 45.22], [-4.78, -14.21, 44.28], [-4.55, -7.95, 44.2], [-4.33, -9.86, 43.04], [-12.15, -13.71, 43.64], [-6.54, -9.87, 43.49], [-8.96, -11.18, 42.79], [-6.59, -12.51, 42.8], [-3.77, -12.02, 43.06], [-10.53, -13.23, 42.72], [-5.95, -7.13, 42.02], [-8.17, -7.12, 42.19], [-7.28, -10.89, 42.03], [-10.37, -7.54, 41.85], [-3.81, -8.4, 41.49], [-11.02, -10.15, 41.33], [-7.94, -9.25, 41.3], [-5.53, -10.57, 41.15], [-7.94, -11.91, 40.56], [-10.19, -12.21, 40.67], [-11.33, -8.45, 40.46], [-12.4, -12.47, 40.16], [-8.01, -6.26, 40.1], [-5.79, -7.76, 39.59], [-2.68, -6.77, 39.69], [-9.77, -8.47, 39.35], [-3.18, -9.41, 39.12], [-5.38, -9.85, 38.9], [-6.51, -6.13, 38.91], [-7.58, -10.13, 38.56], [-10.0, -11.34, 38.45], [-7.79, -12.83, 38.06], [-4.94, -11.97, 38.12], [-5.01, -6.01, 37.74], [-7.43, -7.21, 37.62], [-9.63, -7.5, 37.28], [-8.49, -11.22, 37.28], [-2.72, -7.79, 36.93], [-5.15, -9.0, 36.82], [-12.05, -10.48, 36.44], [-9.19, -9.62, 36.5], [-6.98, -11.1, 36.11], [-9.41, -12.3, 36.0], [-11.61, -12.59, 35.65], [-3.64, -8.87, 35.65], [-4.7, -12.87, 35.31], [-9.4, -6.65, 35.19], [-7.19, -8.13, 34.81], [-4.34, -7.27, 34.87], [-11.24, -8.75, 34.49], [-4.56, -9.95, 34.37], [-6.76, -10.24, 34.02], [-7.89, -6.52, 34.03], [-8.96, -10.53, 33.68], [-11.38, -11.74, 33.57], [-9.17, -13.22, 33.18], [-6.32, -12.36, 33.25], [-6.39, -6.4, 32.86], [-8.81, -7.61, 32.75], [-11.01, -7.9, 32.4], [-9.87, -11.61, 32.4], [-4.1, -8.18, 32.06], [-6.53, -9.39, 31.94], [-4.32, -10.87, 31.56], [-10.57, -10.01, 31.62], [-8.36, -11.49, 31.23], [-10.79, -12.69, 31.12], [-13.03, -12.95, 30.84], [-4.96, -9.26, 30.78], [-6.22, -13.06, 30.66], [-2.06, -6.65, 30.08], [-9.11, -8.28, 30.2], [-5.47, -7.57, 29.96], [-3.38, -9.17, 29.71], [-5.89, -10.27, 29.43], [-8.15, -10.2, 29.47], [-9.36, -6.58, 29.36], [-10.23, -10.65, 28.66], [-3.7, -11.84, 28.32], [-3.57, -5.41, 27.41], [-7.37, -12.24, 28.23], [-7.56, -6.53, 28.69], [-10.22, -7.37, 27.81], [-3.37, -7.48, 28.24], [-11.36, -11.13, 27.17], [-5.37, -7.53, 27.31], [-7.77, -9.03, 27.67], [-5.94, -10.49, 25.64], [-3.08, -9.42, 27.01], [-10.19, -10.51, 25.71], [-12.5, -11.52, 25.59], [-5.44, -12.29, 26.69], [-6.76, -8.26, 26.19], [-7.54, -6.29, 25.58], [-5.91, -7.78, 24.29], [-8.09, -8.98, 24.9], [-4.75, -5.43, 45.22], [-7.06, -6.78, 44.28], [-6.82, -0.51, 44.2], [-6.6, -2.43, 43.04], [-5.31, -6.27, 43.64], [-8.82, -2.43, 43.49], [-2.13, -3.74, 42.79], [-8.87, -5.07, 42.8], [-6.05, -4.58, 43.06], [-3.7, -5.8, 42.72], [-12.78, -14.57, 42.02], [-5.89, -14.56, 42.19], [-9.55, -3.46, 42.03], [-3.54, -0.1, 41.85], [-6.09, -0.96, 41.49], [-4.19, -2.71, 41.33], [-1.11, -1.81, 41.3], [-7.81, -3.13, 41.15], [-10.22, -4.47, 40.56], [-3.36, -4.77, 40.67], [-4.5, -1.02, 40.46], [-5.57, -5.03, 40.16], [-5.74, -13.7, 40.1], [-8.07, -0.33, 39.59], [-9.51, -14.21, 39.69], [-2.94, -1.04, 39.35], [-5.46, -1.98, 39.12], [-7.65, -2.42, 38.9], [-4.24, -13.57, 38.91], [-9.86, -2.7, 38.56], [-3.17, -3.91, 38.45], [-10.07, -5.39, 38.06], [-7.22, -4.53, 38.12], [-11.84, -13.44, 37.74], [-5.15, -14.65, 37.62], [-2.8, -0.07, 37.28], [-1.66, -3.78, 37.28], [-5.0, -0.35, 36.93], [-7.42, -1.56, 36.82], [-5.21, -3.04, 36.44], [-2.36, -2.18, 36.5], [-9.26, -3.66, 36.11], [-2.58, -4.87, 36.0], [-4.78, -5.16, 35.65], [-5.92, -1.44, 35.65], [-6.98, -5.44, 35.31], [-7.12, -14.08, 35.19], [-0.36, -0.69, 34.81], [-11.17, -14.71, 34.87], [-4.41, -1.31, 34.49], [-6.83, -2.52, 34.37], [-9.03, -2.81, 34.02], [-5.62, -13.96, 34.03], [-2.13, -3.09, 33.68], [-4.55, -4.3, 33.57], [-2.34, -5.78, 33.18], [-8.59, -4.92, 33.25], [-13.22, -13.84, 32.86], [-1.98, -0.17, 32.75], [-4.18, -0.46, 32.4], [-3.04, -4.18, 32.4], [-6.38, -0.74, 32.06], [-8.8, -1.95, 31.94], [-6.59, -3.44, 31.56], [-3.74, -2.57, 31.62], [-1.53, -4.05, 31.23], [-3.96, -5.26, 31.12], [-6.19, -5.54, 30.86], [-7.25, -1.83, 30.78], [-8.53, -5.67, 30.81], [-8.85, -14.03, 30.01], [-2.18, -0.72, 30.09], [-7.79, -0.13, 29.97], [-5.63, -1.67, 29.74], [-8.13, -2.94, 29.43], [-1.27, -2.72, 29.54], [-7.09, -13.94, 29.2], [-3.27, -3.15, 28.75], [-5.76, -4.34, 28.53], [-10.62, -12.92, 27.23], [-9.59, -4.86, 28.38], [-5.34, -13.83, 28.4], [-7.95, -14.73, 27.67], [-5.63, -0.03, 28.24], [-4.37, -3.66, 27.26], [-7.48, -0.91, 27.45], [-1.07, -1.69, 27.58], [-8.26, -3.45, 25.61], [-5.1, -1.9, 26.96], [-2.98, -3.14, 25.91], [-5.71, -4.14, 25.8], [-7.57, -4.84, 27.24], [-8.85, -1.21, 26.21], [-4.71, -14.02, 25.38], [-7.35, -1.07, 24.86], [-1.03, -1.54, 24.66]], "relaxed_positions_A": [[-4.55, -7.93, 7.48], [-4.56, -3.01, 6.62], [-6.83, -3.69, 8.04], [-6.83, -6.56, 8.18], [-6.83, -7.45, 10.84], [-6.83, -2.8, 10.75], [-9.11, -3.7, 12.09], [-9.11, -6.49, 12.09], [-4.55, -7.42, 14.72], [-4.55, -2.77, 14.72], [-6.83, -3.7, 16.04], [-6.83, -6.49, 16.04], [-6.83, -7.42, 18.67], [-6.83, -2.77, 18.67], [-9.13, -3.53, 19.99], [-9.14, -6.36, 19.98], [-4.58, -7.16, 22.52], [-4.47, -2.86, 22.74], [-6.25, -2.26, 25.36], [-8.91, -6.04, 22.86], [-9.11, -7.93, 7.48], [-9.11, -3.01, 6.62], [-2.28, -3.69, 8.04], [-2.27, -6.56, 8.18], [-11.39, -7.45, 10.84], [-2.28, -2.8, 10.75], [-4.55, -3.7, 12.09], [-4.55, -6.49, 12.09], [-9.11, -7.42, 14.72], [-9.11, -2.77, 14.72], [-2.28, -3.7, 16.04], [-2.28, -6.49, 16.04], [-2.28, -7.42, 18.67], [-2.28, -2.77, 18.67], [-4.53, -3.55, 20.12], [-4.57, -6.38, 19.89], [-9.21, -7.58, 26.01], [-9.04, -2.62, 22.62], [-2.25, -2.49, 24.43], [-2.23, -6.63, 23.97], [-9.11, -0.5, 7.48], [-4.56, -10.45, 6.62], [-6.83, -11.12, 8.04], [-6.83, -13.99, 8.18], [-2.28, -0.02, 10.84], [-6.83, -10.24, 10.75], [-9.11, -11.13, 12.09], [-9.11, -13.93, 12.09], [-4.55, -14.85, 14.72], [-4.55, -10.21, 14.72], [-6.83, -11.13, 16.04], [-6.83, -13.93, 16.04], [-6.83, -14.85, 18.67], [-6.83, -10.21, 18.67], [-9.1, -11.33, 19.93], [-9.16, -14.09, 20.03], [-6.46, -13.61, 25.9], [-4.47, -9.92, 22.77], [-7.47, -10.23, 25.57], [-8.8, -13.15, 23.97], [-4.55, -0.5, 7.48], [-9.11, -10.45, 6.62], [-11.39, -11.12, 8.04], [-11.38, -13.99, 8.18], [-6.83, -0.02, 10.84], [-11.39, -10.24, 10.75], [-4.55, -11.13, 12.09], [-4.55, -13.93, 12.09], [-9.11, -14.85, 14.72], [-9.11, -10.21, 14.72], [-11.39, -11.13, 16.04], [-11.39, -13.93, 16.04], [-11.39, -14.85, 18.67], [-11.39, -10.21, 18.67], [-4.54, -10.82, 20.19], [-4.56, -13.72, 19.86], [-10.19, -15.21, 22.58], [-8.09, -10.97, 22.59], [-11.41, -9.79, 24.64], [-13.18, -14.69, 22.43], [-11.65, -13.22, 44.92], [-4.85, -14.56, 43.99], [-4.61, -8.29, 43.91], [-4.39, -10.21, 42.75], [-12.21, -14.05, 43.34], [-6.61, -10.22, 43.2], [-9.03, -11.53, 42.5], [-6.66, -12.85, 42.51], [-3.84, -12.36, 42.77], [-10.59, -13.58, 42.42], [-6.02, -7.48, 41.73], [-8.24, -7.47, 41.9], [-7.34, -11.24, 41.73], [-10.44, -7.88, 41.56], [-3.88, -8.75, 41.2], [-11.09, -10.49, 41.04], [-8.01, -9.6, 41.01], [-5.6, -10.91, 40.86], [-8.01, -12.25, 40.27], [-10.25, -12.56, 40.38], [-11.4, -8.8, 40.16], [-12.46, -12.82, 39.87], [-8.08, -6.61, 39.8], [-5.86, -8.11, 39.3], [-2.75, -7.12, 39.39], [-9.84, -8.82, 39.06], [-3.25, -9.76, 38.83], [-5.44, -10.2, 38.61], [-6.58, -6.48, 38.61], [-7.64, -10.48, 38.26], [-10.07, -11.69, 38.15], [-7.86, -13.17, 37.77], [-5.01, -12.31, 37.83], [-5.07, -6.35, 37.44], [-7.5, -7.56, 37.33], [-9.7, -7.85, 36.98], [-8.56, -11.57, 36.98], [-2.79, -8.13, 36.64], [-5.21, -9.34, 36.53], [-12.11, -10.82, 36.14], [-9.26, -9.96, 36.2], [-7.05, -11.44, 35.82], [-9.48, -12.65, 35.7], [-11.68, -12.94, 35.36], [-3.7, -9.22, 35.36], [-4.77, -13.22, 35.01], [-9.47, -6.99, 34.9], [-7.26, -8.48, 34.51], [-4.41, -7.62, 34.58], [-11.31, -9.09, 34.19], [-4.62, -10.3, 34.08], [-6.82, -10.59, 33.73], [-7.96, -6.87, 33.73], [-9.02, -10.87, 33.39], [-11.45, -12.08, 33.27], [-9.24, -13.56, 32.89], [-6.38, -12.7, 32.95], [-6.45, -6.74, 32.56], [-8.88, -7.95, 32.45], [-11.08, -8.24, 32.1], [-9.94, -11.96, 32.11], [-4.17, -8.52, 31.76], [-6.59, -9.73, 31.65], [-4.38, -11.22, 31.26], [-10.64, -10.36, 31.32], [-8.43, -11.83, 30.94], [-10.85, -13.04, 30.83], [-13.17, -13.74, 30.36], [-5.08, -9.61, 30.49], [-6.27, -13.29, 30.46], [-2.35, -7.33, 30.08], [-9.1, -8.41, 29.85], [-5.7, -7.93, 29.71], [-3.78, -9.47, 29.08], [-6.15, -10.61, 29.21], [-8.52, -10.4, 29.31], [-9.51, -6.71, 28.98], [-10.55, -10.79, 28.65], [-3.62, -12.49, 28.65], [-3.3, -4.6, 28.4], [-8.14, -10.75, 27.2], [-7.86, -7.18, 27.28], [-10.58, -7.48, 27.42], [-3.79, -6.82, 28.48], [-10.99, -11.38, 26.86], [-4.07, -7.09, 26.21], [-5.93, -9.27, 26.65], [-6.21, -11.69, 25.48], [-3.05, -9.76, 26.42], [-9.64, -9.36, 25.3], [-11.38, -11.7, 24.92], [-4.71, -11.07, 27.5], [-5.74, -7.71, 25.42], [-8.63, -5.93, 25.21], [-5.62, -6.4, 23.9], [-7.48, -8.42, 24.78], [-4.82, -5.78, 44.92], [-7.13, -7.12, 43.99], [-6.89, -0.86, 43.91], [-6.67, -2.77, 42.75], [-5.38, -6.62, 43.34], [-8.89, -2.78, 43.2], [-2.2, -4.09, 42.5], [-8.94, -5.42, 42.51], [-6.11, -4.93, 42.77], [-3.76, -6.14, 42.42], [-12.85, -14.91, 41.73], [-5.96, -14.91, 41.9], [-9.62, -3.8, 41.73], [-3.61, -0.45, 41.56], [-6.16, -1.31, 41.2], [-4.25, -3.06, 41.04], [-1.18, -2.16, 41.01], [-7.87, -3.48, 40.86], [-10.28, -4.82, 40.27], [-3.42, -5.12, 40.38], [-4.57, -1.36, 40.16], [-5.63, -5.38, 39.87], [-5.8, -14.04, 39.8], [-8.13, -0.67, 39.3], [-9.58, -14.55, 39.39], [-3.01, -1.38, 39.06], [-5.53, -2.32, 38.83], [-7.72, -2.76, 38.61], [-4.3, -13.91, 38.61], [-9.92, -3.04, 38.26], [-3.24, -4.25, 38.15], [-10.14, -5.74, 37.77], [-7.28, -4.88, 37.83], [-11.91, -13.79, 37.44], [-5.22, -15.0, 37.33], [-2.87, -0.41, 36.98], [-1.73, -4.13, 36.98], [-5.07, -0.7, 36.64], [-7.49, -1.91, 36.53], [-5.28, -3.39, 36.14], [-2.43, -2.53, 36.2], [-9.33, -4.0, 35.82], [-2.64, -5.21, 35.7], [-4.84, -5.5, 35.36], [-5.98, -1.78, 35.36], [-7.05, -5.78, 35.01], [-7.19, -14.43, 34.9], [-0.43, -1.04, 34.51], [-11.24, -15.05, 34.58], [-4.47, -1.66, 34.19], [-6.9, -2.86, 34.08], [-9.1, -3.15, 33.73], [-5.68, -14.31, 33.73], [-2.19, -3.44, 33.39], [-4.61, -4.65, 33.27], [-2.41, -6.13, 32.89], [-8.66, -5.27, 32.95], [-13.28, -14.18, 32.56], [-2.05, -0.52, 32.45], [-4.25, -0.81, 32.1], [-3.11, -4.52, 32.11], [-6.45, -1.09, 31.76], [-8.87, -2.3, 31.65], [-6.66, -3.78, 31.26], [-3.81, -2.92, 31.32], [-1.6, -4.4, 30.94], [-4.02, -5.6, 30.83], [-6.3, -5.81, 30.59], [-7.03, -2.17, 30.32], [-8.47, -5.84, 30.34], [-8.63, -14.82, 29.93], [-0.57, -0.68, 29.4], [-7.16, -0.41, 29.4], [-5.37, -2.4, 28.93], [-7.79, -3.33, 28.92], [-0.89, -2.83, 29.4], [-7.17, -13.89, 28.89], [-2.71, -2.0, 28.33], [-5.85, -5.67, 28.42], [-10.07, -13.04, 27.2], [-9.69, -4.97, 28.1], [-5.9, -12.99, 27.66], [-7.9, -14.36, 27.08], [-5.43, -0.15, 28.05], [-4.0, -3.08, 27.41], [-7.18, -1.15, 26.78], [-0.31, -2.72, 27.01], [-7.63, -3.48, 25.2], [-4.65, -1.55, 26.29], [-2.71, -3.69, 25.74], [-5.49, -3.91, 26.39], [-7.59, -4.77, 27.05], [-9.12, -0.98, 26.26], [-4.54, -13.99, 25.53], [-6.41, -0.69, 24.27], [-1.87, -0.83, 25.36]], "largest_force_eV_per_A": 0.22}, "notes_on_the_results": {"warnings": ["CaPdF₆'s bare levels, and so the dipole, are those of its partly filled plane, and may be far from a real surface's. So may the line-up, where the crystals hardly bond.", "The joined cell has next to no gap in r²SCAN, so the offsets depend on how the states there are filled.", "The joined cell has rearranged, moving an atom of Mg in MgTe by 4.0 Å and an atom of F in CaPdF₆ by 3.6 Å, and another search could end elsewhere.", "The crystals have begun to react or mix, and the values include that. These atoms have lost at least half of their shortest bonds to their own crystal, and are bonded to the other: 3 Mg of MgTe (from Te to F) and 6 F of CaPdF₆ (from Pd to Mg).", "Relaxation hadn't settled in the joined cell (0.22 eV/Å)."]}, "run_times": ["structure search with the learned potential PET-MAD and D3 (272 atoms): 664 s on 16 vCPUs (Intel Xeon).", "r²SCAN+rVV10 potentials and edges of a bulk crystal in our DFT code, 2 runs (4 to 8 atoms): 11 to 13 s each on 16 vCPUs (AMD EPYC, Intel Xeon).", "HSE06 band edges of a bulk crystal in our DFT code, 2 runs (4 to 8 atoms): 11 to 24 s each on 16 vCPUs (AMD EPYC).", "r²SCAN+rVV10 relaxation of a slab in our DFT code, 5 runs (80 to 272 atoms): 94 to 4,098 s each on 16 vCPUs (AMD EPYC, Intel Xeon).", "r²SCAN+rVV10 single point of a slab in our DFT code (272 atoms): 324 s on 60 vCPUs (AMD EPYC).", "r²SCAN+rVV10 single point of a slab in our DFT code, 2 runs (80 to 192 atoms): 85 to 342 s each on 16 vCPUs (Intel Xeon)."]}